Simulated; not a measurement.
{"material": "P4/mmm TiAlN₂(001) [rock salt (100)] on P-3m1 CaMg₂N₂(0001)", "family": "metals on semiconductors and insulators", "design": {"substrate": "CaMg2N2", "film": "TiAlN2", "fit": 1}, "method": "One abrupt interface between two stoichiometric slabs in vacuum, at 0 K, with the film strained to the substrate. Indices are on the axes of each space group's standard setting. Each crystal was relaxed beforehand in r²SCAN+rVV10 in VASP. The learned potential PET-MAD ranked its faces and endings, and with D3 chose the arrangement, and but for magnetic metals and some other magnets set the film's thinning and inner displacements and each slab's far face, which DFT holds as they are. r²SCAN+rVV10 in our DFT code (PAW, 480 eV, dipole correction) relaxed up to 6 Å on each side of the interface, and the same atoms of each slab alone, for up to three pairs of endings. The values are those of the pair with the highest work of separation less the cost of its two cuts, which is the potential's less what the bare slabs gain in DFT. Band edges are those of the unstrained bulk crystals in HSE06, plus any spin–orbit shift from r²SCAN in VASP, lined up by the atoms' potentials in each slab's middle, and followed to the interface along any field there.", "check_against_measurements": {"summary": "The barriers were compared with published measurements on 249 pairs, whatever face was measured and with a pair's two barriers related by its measured gap, and were 0.45 eV off for electrons and 0.53 for holes (root mean square), with the largest misses on wide gaps. Their differences between two substrates under one metal beat predicting none, though for electrons only narrowly without the gaps of over 5 eV, but those between two metals on one substrate didn't: they were 0.44 eV off against 0.38, though 70% of those measured at 0.2 eV or more had the right sign. The works were compared with those of 62 pairs, mostly from liquid drops on ceramics or glass and then raised by 28% (the median by which the solid metals' calculated surface energies exceed their liquids' measured surface tensions), and were 0.76 J/m² too high on average, most of all on nitrides, SiC and diamond, and their differences were worse than predicting none (1.04 against 0.54 J/m²). The dipole is unchecked. Where two metals' barriers were calculated to differ by 0.65 eV or more, the measured difference was typically a third of that, so a ranking of metals is the calculation's, and may not hold in real contacts. The 25 electron barriers that were calculated at 0.6 eV or less, with 1.5 eV or more for holes, were 0.5 eV too low on average. About a fifth of the library was added after this comparison: most of its magnets, ordered alloys and semimetals, every crystal of over 24 atoms, and those with Pr, Nd or a noble gas. Eleven electron barriers with those metals, seven of them Cr's, were then 0.77 eV off, or 0.43 without Cr on BN, which was 2.2 eV too low. Three more were stopped unfinished.", "properties": {"electron barrier": {"bar": "missed, with an error in a change of substrate of 0.63 eV, against a bar of 0.40 and 1.31 for predicting no change", "least_change_taken_as_resolved": "0.65 eV"}, "hole barrier": {"bar": "missed, with an error in a change of substrate of 0.80 eV, against a bar of 0.40 and 1.71 for predicting no change", "least_change_taken_as_resolved": "0.8 eV"}}, "failed": {"a barrier's change between two metals on one substrate": "an error of 0.44 eV, against a bar of 0.40 and 0.38 for predicting no change", "work of separation": "an error in a change of 1.04 J/m², against a bar of 0.45 and 0.54 for predicting no change"}}, "known_limit": "Against measurements of liquid metals on crystals with a gap, this method's works of separation did worse than predicting no change. They are those of ideal, clean faces, and can be many times the measured ones, above all on diamond, SiC and nitrides.", "warnings": ["Under this face, TiAlN₂'s ordered cell has planes with unlike shares of Al and Ti, where a random alloy's are alike. So its bare levels and the values belong to this ordering and ending, and needn't be the alloy's.", "TiAlN₂ is a small ordered cell, which stands for a crystal whose mixed atoms are usually disordered.", "Nothing tests how far the two crystals would react in time, or whether this interface could be grown. Other faces, endings or oxygen contents can give very different values."], "caution": "Some of these results are doubtful; see the notes after them.", "substrate": {"formula": "CaMg2N2", "space_group": "P-3m1", "lattice_lengths_A": [3.523, 3.523, 6.041], "face": "(0001)", "cells_in_the_ending": 1, "outer_planes_before_relaxing": "Mg, N at 0.6 Å, Ca at 2.2 Å", "on_the_relaxed_bare_face": "each element's outermost atom lies at a depth of 0.0 Å for Mg, 0.6 Å for N and 2.2 Å for Ca", "hse06_gap_eV": 3.31, "r2scan_rvv10_gap_without_spin_orbit_coupling_eV": 2.78, "spin_orbit_coupling_included": false, "bare_ionisation_energy_eV": 3.78, "bare_electron_affinity_eV": 0.47}, "film": {"formula": "TiAlN2", "space_group": "P4/mmm", "lattice_lengths_A": [2.923, 2.923, 4.207], "face": "(001)", "cells_in_the_ending": 1, "outer_planes_before_relaxing": "AlN, TiN at 2.1 Å", "on_the_relaxed_bare_face": "each element's outermost atom lies at a depth of 0.0 Å for N, 0.1 Å for Al and 2.1 Å for Ti", "note": "The lattice lengths are the unstrained crystal's, and the bare levels the strained film's.", "bare_work_function_eV": 2.77}, "fit": "6 cells of TiAlN₂(001) on 5 of CaMg₂N₂(0001), with [010] along [1-100], in 53.7 Å² and 147 atoms; the film is strained by +4.4% and +0.4% in the plane and −1.3% along its normal", "values": {"electron_barrier_eV": 0.46, "hole_barrier_eV": 2.85, "work_of_separation_J_per_m2": 1.64, "shortest_distance_across_A": 2.03, "interface_dipole_eV": 1.84}, "standard_errors": {"electron_barrier_eV": 0.06, "hole_barrier_eV": 0.06, "interface_dipole_eV": 0.06}, "definitions": {"electron_barrier_eV": "The substrate's conduction edge less the Fermi level.", "hole_barrier_eV": "The Fermi level less the substrate's valence edge.", "work_of_separation_J_per_m2": "The energy to part the interface into two relaxed slabs, with the film still strained.", "shortest_distance_across_A": "The shortest distance between an atom of the substrate and one of the film.", "interface_dipole_eV": "How far joining raises the film's levels against the substrate's, from where a common vacuum level puts them.", "standard_errors": "Rough allowances for tied endings, a field in a slab, charge in r²SCAN's bands or a semimetal's gap on the k-mesh. They aren't statistical, and leave out the method's own error."}, "search": ["the learned potential PET-MAD, with D3's dispersion, relaxed 32 placings of 2 pairs of endings, and has a work of separation of 1.91 J/m² for this one", "CaMg₂N₂ ends, before relaxing and in one cell of its face, in Mg, N at 0.6 Å, Ca at 2.2 Å", "TiAlN₂ ends, before relaxing and in one cell of its face, in AlN, TiN at 2.1 Å", "TiAlN₂'s indices are on its ordered cell's axes, and its (001) is the (100) face of its parent rock salt"], "other_endings": ["in the same DFT with TiAlN₂ ending in TiN, AlN at 2.1 Å, which ranks 0.33 J/m² behind: electron barrier 1.10 eV, hole barrier 2.21 eV, dipole +0.20 eV and work of separation 1.30 J/m², with a bare work function of 1.77 eV for TiAlN₂ and N–Mg nearest across (its joined cell's furthest atom, of Ti, moved 0.15 Å; less sure, for a field in a slab)"], "bonding": "shortest distance across 2.03 Å (Al–N, the film's atom first); contacts within 1.17 times their covalent radii and 0.7 Å of both atoms' shortest: Al–N 5.6 per nm² at 2.03–2.10 Å, N–Mg 9.3 per nm² at 2.08–2.45 Å, Al–Mg 14.9 per nm² at 2.62–2.77 Å", "structure": {"cell_A": [[0.0, 6.102, 0.0], [-8.808, -3.051, 0.0], [0.0, 0.0, 43.2]], "symbols": "Mg N Ca N Mg Mg N Ca N Mg Mg N Ca N Mg Mg N Ca N Mg Mg N Ca N Mg Mg N Ca N Mg Mg N Ca N Mg Mg N Ca N Mg Mg N Ca N Mg Mg N Ca N Mg Mg N Ca N Mg Mg N Ca N Mg Mg N Ca N Mg Mg N Ca N Mg Mg N Ca N Mg Ti N Al N Ti N Al N Ti N Al N Ti N Al N Ti N Al N Ti N Al N Ti N Al N Ti N Al N Ti N Al N Ti N Al N Ti N Al N Ti N Al N Ti N Al N Ti N Al N Ti N Al N Ti N Al N Ti N Al N Ti N Al N", "substrate_atoms": 75, "positions_from_the_learned_potential_A": [[-5.28, 1.02, 7.15], [-7.05, 2.04, 7.74], [-7.04, 0.0, 9.34], [-5.28, 1.02, 10.97], [-7.05, 2.03, 11.51], [-5.28, 1.02, 13.2], [-7.05, 2.03, 13.76], [-7.05, -0.0, 15.38], [-5.28, 1.02, 16.99], [-7.05, 2.03, 17.55], [-5.29, 1.05, 19.22], [-7.06, 2.03, 19.85], [-6.95, -0.01, 21.32], [-5.31, 1.0, 22.76], [-7.09, 1.93, 23.6], [-1.76, 1.02, 7.15], [-3.52, 2.04, 7.74], [-3.52, 0.0, 9.34], [-1.76, 1.02, 10.97], [-3.52, 2.03, 11.51], [-1.76, 1.02, 13.2], [-3.52, 2.03, 13.76], [-3.52, -0.0, 15.38], [-1.76, 1.02, 16.99], [-3.52, 2.03, 17.55], [-1.76, 1.04, 19.22], [-3.52, 2.05, 19.82], [-3.53, 0.09, 21.29], [-1.74, 0.99, 22.76], [-3.51, 1.91, 23.6], [-3.52, 4.07, 7.15], [-5.28, -1.02, 7.74], [-5.28, 3.06, 9.34], [-3.52, 4.07, 10.97], [-5.28, -1.02, 11.51], [-3.52, 4.07, 13.2], [-5.28, -1.02, 13.76], [-5.28, 3.05, 15.38], [-3.52, 4.07, 16.99], [-5.28, -1.02, 17.55], [-3.52, 4.06, 19.24], [-5.29, -1.02, 19.82], [-5.3, 3.03, 21.48], [-3.54, 3.98, 23.5], [-5.18, -0.85, 23.66], [-7.05, -2.03, 7.15], [-8.81, -1.02, 7.74], [-8.8, -3.05, 9.34], [-7.05, -2.03, 10.97], [-8.81, -1.02, 11.51], [-7.05, -2.03, 13.2], [-0.0, 2.03, 13.76], [0.0, 0.0, 15.38], [-7.05, -2.03, 16.99], [-0.0, 2.03, 17.55], [-7.04, -2.05, 19.23], [-8.79, -1.03, 19.85], [-0.1, -0.01, 21.32], [-6.88, -2.11, 23.41], [-8.77, -1.12, 23.6], [-8.81, 1.02, 7.15], [-1.76, 5.09, 7.74], [-1.75, 3.06, 9.34], [-8.81, 1.02, 10.97], [-1.76, 5.09, 11.51], [-0.0, 4.07, 13.2], [-1.76, 5.09, 13.76], [-1.76, 3.05, 15.38], [-0.0, 4.07, 16.99], [-1.76, 5.09, 17.55], [-0.01, 4.05, 19.22], [-1.76, 5.08, 19.82], [-1.74, 3.03, 21.46], [-0.17, 4.0, 23.4], [-1.89, 5.25, 23.65], [-5.02, -0.76, 36.02], [-3.55, 3.82, 36.05], [-3.55, 3.82, 34.04], [-5.02, -0.76, 34.04], [-5.02, -0.76, 31.99], [-3.55, 3.81, 31.99], [-3.55, 3.82, 29.97], [-5.02, -0.76, 29.94], [-5.04, -0.85, 27.89], [-3.55, 3.84, 27.94], [-3.54, 3.76, 25.46], [-5.09, -0.68, 25.76], [-5.02, 2.29, 36.02], [-3.55, 0.76, 36.05], [-3.55, 0.76, 34.04], [-5.02, 2.29, 34.04], [-5.02, 2.29, 31.99], [-3.55, 0.76, 31.99], [-3.55, 0.76, 29.92], [-5.02, 2.29, 29.95], [-4.99, 2.4, 27.9], [-3.55, 0.75, 27.96], [-3.56, 0.75, 26.06], [-4.89, 2.25, 25.79], [-7.96, -0.76, 36.02], [-6.49, 3.82, 36.05], [-6.48, 3.82, 34.04], [-7.95, -0.76, 34.04], [-7.95, -0.76, 31.99], [-6.48, 3.81, 31.99], [-6.5, 3.82, 29.95], [-7.96, -0.77, 29.94], [-7.98, -0.77, 27.87], [-6.51, 3.82, 27.93], [-6.76, -2.18, 25.38], [-8.2, -0.9, 25.73], [-7.96, 2.29, 36.02], [-6.49, 0.76, 36.05], [-6.48, 0.76, 34.04], [-7.95, 2.29, 34.04], [-7.95, 2.29, 31.99], [-6.48, 0.76, 31.99], [-6.47, 0.76, 29.93], [-7.95, 2.29, 29.94], [-7.93, 2.28, 27.87], [-6.47, 0.76, 27.92], [-6.23, 0.92, 26.01], [-7.71, 2.15, 25.74], [-2.08, 2.29, 36.02], [-0.62, 0.76, 36.05], [-0.61, 0.76, 34.04], [-2.08, 2.29, 34.04], [-2.08, 2.29, 31.99], [-0.61, 0.76, 31.99], [-0.62, 0.76, 29.93], [-2.08, 2.29, 29.95], [-2.1, 2.4, 27.9], [-0.63, 0.76, 27.92], [-0.87, 0.91, 26.0], [-2.23, 2.22, 25.77], [-2.08, 5.34, 36.02], [-0.62, 3.82, 36.05], [-0.61, 3.82, 34.04], [-2.08, 5.34, 34.04], [-2.08, 5.34, 31.99], [-0.61, 3.81, 31.99], [-0.59, 3.82, 29.95], [-2.08, 5.34, 29.94], [-2.06, 5.25, 27.89], [-0.59, 3.82, 27.94], [-0.3, 3.93, 25.36], [-2.0, -0.69, 25.76]], "relaxed_positions_A": [[-5.28, 1.02, 7.15], [-7.05, 2.04, 7.74], [-7.04, 0.0, 9.34], [-5.28, 1.02, 10.97], [-7.05, 2.03, 11.51], [-5.28, 1.02, 13.2], [-7.05, 2.03, 13.76], [-7.05, 0.0, 15.38], [-5.28, 1.02, 16.99], [-7.05, 2.03, 17.55], [-5.29, 1.05, 19.25], [-7.07, 2.02, 19.83], [-6.97, -0.02, 21.36], [-5.3, 0.99, 22.74], [-7.08, 1.92, 23.61], [-1.76, 1.02, 7.15], [-3.52, 2.04, 7.74], [-3.52, 0.0, 9.34], [-1.76, 1.02, 10.97], [-3.52, 2.03, 11.51], [-1.76, 1.02, 13.2], [-3.52, 2.03, 13.76], [-3.52, 0.0, 15.38], [-1.76, 1.02, 16.99], [-3.52, 2.03, 17.55], [-1.76, 1.04, 19.25], [-3.52, 2.05, 19.8], [-3.53, 0.08, 21.33], [-1.74, 0.99, 22.73], [-3.5, 1.94, 23.64], [-3.52, 4.07, 7.15], [-5.28, -1.02, 7.74], [-5.28, 3.06, 9.34], [-3.52, 4.07, 10.97], [-5.28, -1.02, 11.51], [-3.52, 4.07, 13.2], [-5.28, -1.02, 13.76], [-5.28, 3.05, 15.38], [-3.52, 4.07, 16.99], [-5.28, -1.02, 17.55], [-3.52, 4.06, 19.25], [-5.29, -1.02, 19.81], [-5.28, 3.05, 21.53], [-3.53, 4.0, 23.41], [-5.18, -0.85, 23.67], [-7.05, -2.03, 7.15], [-8.81, -1.02, 7.74], [-8.8, -3.05, 9.34], [-7.05, -2.03, 10.97], [-8.81, -1.02, 11.51], [-7.05, -2.03, 13.2], [0.0, 2.03, 13.76], [0.0, 0.0, 15.38], [-7.05, -2.03, 16.99], [0.0, 2.03, 17.55], [-7.03, -2.06, 19.24], [-8.78, -1.03, 19.83], [-0.08, -0.02, 21.36], [-6.89, -2.11, 23.35], [-8.77, -1.14, 23.61], [-8.81, 1.02, 7.15], [-1.76, 5.09, 7.74], [-1.75, 3.06, 9.34], [-8.81, 1.02, 10.97], [-1.76, 5.09, 11.51], [0.0, 4.07, 13.2], [-1.76, 5.09, 13.76], [-1.76, 3.05, 15.38], [0.0, 4.07, 16.99], [-1.76, 5.09, 17.55], [-0.01, 4.05, 19.24], [-1.76, 5.08, 19.81], [-1.75, 3.04, 21.51], [-0.16, 3.99, 23.33], [-1.88, 5.25, 23.66], [-5.02, -0.75, 36.04], [-3.56, 3.83, 36.08], [-3.55, 3.83, 34.07], [-5.02, -0.75, 34.07], [-5.02, -0.75, 32.02], [-3.55, 3.83, 32.02], [-3.55, 3.84, 29.99], [-5.02, -0.75, 29.96], [-5.03, -0.86, 27.89], [-3.55, 3.86, 27.89], [-3.53, 3.78, 25.5], [-5.06, -0.62, 25.74], [-5.02, 2.3, 36.04], [-3.56, 0.78, 36.08], [-3.55, 0.78, 34.07], [-5.02, 2.3, 34.07], [-5.02, 2.3, 32.02], [-3.55, 0.78, 32.02], [-3.55, 0.77, 29.92], [-5.01, 2.32, 29.97], [-4.99, 2.45, 27.91], [-3.55, 0.77, 27.96], [-3.57, 0.78, 26.08], [-4.9, 2.3, 25.75], [-7.96, -0.75, 36.04], [-6.49, 3.83, 36.08], [-6.49, 3.83, 34.07], [-7.96, -0.75, 34.07], [-7.96, -0.75, 32.02], [-6.49, 3.83, 32.02], [-6.51, 3.83, 29.96], [-7.96, -0.76, 29.95], [-7.99, -0.76, 27.86], [-6.53, 3.83, 27.91], [-6.78, -2.22, 25.39], [-8.23, -0.95, 25.68], [-7.96, 2.3, 36.04], [-6.49, 0.78, 36.08], [-6.49, 0.78, 34.07], [-7.96, 2.3, 34.07], [-7.96, 2.3, 32.02], [-6.49, 0.78, 32.02], [-6.47, 0.78, 29.93], [-7.95, 2.3, 29.95], [-7.93, 2.29, 27.87], [-6.46, 0.77, 27.93], [-6.2, 0.95, 26.04], [-7.68, 2.1, 25.68], [-2.09, 2.3, 36.04], [-0.62, 0.78, 36.08], [-0.61, 0.78, 34.07], [-2.08, 2.3, 34.07], [-2.08, 2.3, 32.02], [-0.62, 0.78, 32.02], [-0.63, 0.77, 29.93], [-2.09, 2.31, 29.96], [-2.12, 2.43, 27.9], [-0.64, 0.77, 27.92], [-0.9, 0.93, 26.03], [-2.26, 2.22, 25.73], [-2.09, 5.35, 36.04], [-0.62, 3.83, 36.08], [-0.61, 3.83, 34.07], [-2.08, 5.35, 34.07], [-2.08, 5.35, 32.02], [-0.62, 3.83, 32.02], [-0.59, 3.82, 29.96], [-2.08, 5.35, 29.96], [-2.05, 5.23, 27.89], [-0.58, 3.82, 27.92], [-0.28, 3.92, 25.36], [-1.98, -0.7, 25.73]], "largest_force_eV_per_A": 0.048}, "notes_on_the_results": {"warnings": ["The slab of CaMg₂N₂ carries a field, by which its levels are put 0.40 eV lower at the interface than in its middle. The values are less sure for that."]}, "run_times": ["structure search with the learned potential PET-MAD and D3 (147 atoms): 325 s on 16 vCPUs (AMD EPYC).", "r²SCAN+rVV10 potentials and edges of a bulk crystal in our DFT code (5 atoms): 5 s on 16 vCPUs (AMD EPYC).", "HSE06 band edges of a bulk crystal in our DFT code (5 atoms): 5 s on 16 vCPUs (AMD EPYC).", "r²SCAN+rVV10 relaxation of a slab in our DFT code, 2 runs (147 atoms): 1,114 to 1,249 s each on 16 vCPUs (AMD EPYC).", "r²SCAN+rVV10 single point of a slab in our DFT code (147 atoms): 1,924 s on 16 vCPUs (Intel Xeon).", "r²SCAN+rVV10 relaxation of a slab in our DFT code, 3 runs (72 to 75 atoms): 48 to 90 s each on 16 vCPUs (AMD EPYC, Intel Xeon).", "r²SCAN+rVV10 single point of a slab in our DFT code, 4 runs (72 to 147 atoms): 19 to 230 s each on 16 vCPUs (AMD EPYC, Intel Xeon)."]}